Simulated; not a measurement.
{"series": "The (0001) films of TaN (WC type) with both faces ending in Ta", "what_changes": "the thickness", "about": "These values are gathered from the members' own records, and the series may have further members that aren't given here. A pair of members is compared in the methods that have both. The methods disagree on it if two put it in opposite orders, each by more than any stated margin, and it's otherwise too close to tell if one is within that margin. Signs are counted likewise. A percentage is null where the mean size is within the margin. Agreement between methods doesn't show that they're right.", "quantities": [{"quantity": "the ballistic conductance per area along [11-20], in 1/(fΩ m²)", "methods_and_checks": ["Plane-wave DFT in VASP, for perfect, free-standing cuts through the crystal, relaxed in r²SCAN in their shortest repeat, and scaled to each other method's lattice. PBEsol+SOC has spin–orbit coupling. Sizes are nominal. The ballistic conductance counts the open channels at 300 K, and isn't a resistivity. It hasn't been checked against measurements."], "members": [{"member": "0.43 nm, of Ta2N", "note": "It has moments in r²SCAN, unlike the bulk in these runs. r²SCAN tends to overestimate a metal's moments, so they may be too large or spurious. The methods differ by over half on the largest moment, which is part of their spread.", "r²SCAN": 1.24, "PBEsol": 1.48, "RPBE": 1.31, "PBEsol+SOC": 1.52}, {"member": "0.72 nm, of Ta3N2", "note": "It has moments in r²SCAN, unlike the bulk in these runs. r²SCAN tends to overestimate a metal's moments, so they may be too large or spurious. The methods differ by over half on the largest moment, which is part of their spread. In r²SCAN two starts ended in different states of the spins, and this is the lowest that we found.", "r²SCAN": 0.655, "PBEsol": 0.892, "RPBE": 0.876, "PBEsol+SOC": 0.888}, {"member": "1.01 nm, of Ta4N3", "note": "It has moments in r²SCAN, unlike the bulk in these runs. r²SCAN tends to overestimate a metal's moments, so they may be too large or spurious. The methods differ by over half on the largest moment, which is part of their spread. In r²SCAN two starts ended in different states of the spins, and this is the lowest that we found.", "r²SCAN": 0.497, "PBEsol": 0.666, "RPBE": 0.659, "PBEsol+SOC": 0.641}, {"member": "1.30 nm, of Ta5N4", "note": "It has moments in r²SCAN, unlike the bulk in these runs. r²SCAN tends to overestimate a metal's moments, so they may be too large or spurious. The methods differ by over half on the largest moment, which is part of their spread. In r²SCAN two starts ended in different states of the spins, and this is the lowest that we found.", "r²SCAN": 0.383, "PBEsol": 0.515, "RPBE": 0.508, "PBEsol+SOC": 0.49}, {"member": "1.88 nm, of Ta7N6", "note": "It has moments in r²SCAN, unlike the bulk in these runs. r²SCAN tends to overestimate a metal's moments, so they may be too large or spurious. The methods differ by over half on the largest moment, which is part of their spread. In r²SCAN two starts ended in different states of the spins, and this is the lowest that we found.", "r²SCAN": 0.276, "PBEsol": 0.366, "RPBE": 0.364, "PBEsol+SOC": 0.347}, {"member": "2.16 nm, of Ta8N7", "note": "It has moments in r²SCAN, unlike the bulk in these runs. r²SCAN tends to overestimate a metal's moments, so they may be too large or spurious. The methods differ by over half on the largest moment, which is part of their spread. In r²SCAN two starts ended in different states of the spins, and this is the lowest that we found.", "r²SCAN": 0.247, "PBEsol": 0.326, "RPBE": 0.324, "PBEsol+SOC": 0.304}, {"member": "3.03 nm, of Ta11N10", "note": "It has moments in r²SCAN, unlike the bulk in these runs. r²SCAN tends to overestimate a metal's moments, so they may be too large or spurious. The methods differ by over half on the largest moment, which is part of their spread. In r²SCAN two starts ended in different states of the spins, and this is the lowest that we found.", "r²SCAN": 0.184, "PBEsol": 0.246, "RPBE": 0.241, "PBEsol+SOC": 0.223}, {"member": "5.05 nm, of Ta18N17", "note": "It has moments in r²SCAN, unlike the bulk in these runs. r²SCAN tends to overestimate a metal's moments, so they may be too large or spurious. The methods differ by over half on the largest moment, which is part of their spread. In r²SCAN two starts ended in different states of the spins, and this is the lowest that we found.", "r²SCAN": 0.124, "PBEsol": 0.164, "RPBE": 0.159, "PBEsol+SOC": 0.14}], "agreement": {"margin": 0.001, "all methods": {"on_each_member's_sign": {"agree": 8, "disagree": 0}, "on_each_pair's_order": {"agree": 28, "disagree": 0}}, "PBEsol against r²SCAN": {"on_each_member's_sign": {"agree": 8, "disagree": 0}, "on_each_pair's_order": {"agree": 28, "disagree": 0}, "mean_difference": 0.131, "mean_absolute_difference_as_percent_of_the_mean_size": 29.1, "mean_absolute_difference_in_changes_between_members_as_percent_of_their_mean_size": 23.5}, "RPBE against r²SCAN": {"on_each_member's_sign": {"agree": 8, "disagree": 0}, "on_each_pair's_order": {"agree": 28, "disagree": 0}, "mean_difference": 0.104, "mean_absolute_difference_as_percent_of_the_mean_size": 23.2, "mean_absolute_difference_in_changes_between_members_as_percent_of_their_mean_size": 18.2}, "PBEsol+SOC against r²SCAN": {"on_each_member's_sign": {"agree": 8, "disagree": 0}, "on_each_pair's_order": {"agree": 28, "disagree": 0}, "mean_difference": 0.118, "mean_absolute_difference_as_percent_of_the_mean_size": 26.3, "mean_absolute_difference_in_changes_between_members_as_percent_of_their_mean_size": 28.3}}}, {"quantity": "the ballistic conductance per area along [1-100], in 1/(fΩ m²)", "methods_and_checks": ["Plane-wave DFT in VASP, for perfect, free-standing cuts through the crystal, relaxed in r²SCAN in their shortest repeat, and scaled to each other method's lattice. PBEsol+SOC has spin–orbit coupling. Sizes are nominal. The ballistic conductance counts the open channels at 300 K, and isn't a resistivity. It hasn't been checked against measurements."], "members": [{"member": "0.43 nm, of Ta2N", "note": "It has moments in r²SCAN, unlike the bulk in these runs. r²SCAN tends to overestimate a metal's moments, so they may be too large or spurious. The methods differ by over half on the largest moment, which is part of their spread.", "r²SCAN": 1.22, "PBEsol": 1.48, "RPBE": 1.29, "PBEsol+SOC": 1.51}, {"member": "0.72 nm, of Ta3N2", "note": "It has moments in r²SCAN, unlike the bulk in these runs. r²SCAN tends to overestimate a metal's moments, so they may be too large or spurious. The methods differ by over half on the largest moment, which is part of their spread. In r²SCAN two starts ended in different states of the spins, and this is the lowest that we found.", "r²SCAN": 0.639, "PBEsol": 0.888, "RPBE": 0.872, "PBEsol+SOC": 0.876}, {"member": "1.01 nm, of Ta4N3", "note": "It has moments in r²SCAN, unlike the bulk in these runs. r²SCAN tends to overestimate a metal's moments, so they may be too large or spurious. The methods differ by over half on the largest moment, which is part of their spread. In r²SCAN two starts ended in different states of the spins, and this is the lowest that we found.", "r²SCAN": 0.485, "PBEsol": 0.665, "RPBE": 0.659, "PBEsol+SOC": 0.634}, {"member": "1.30 nm, of Ta5N4", "note": "It has moments in r²SCAN, unlike the bulk in these runs. r²SCAN tends to overestimate a metal's moments, so they may be too large or spurious. The methods differ by over half on the largest moment, which is part of their spread. In r²SCAN two starts ended in different states of the spins, and this is the lowest that we found.", "r²SCAN": 0.373, "PBEsol": 0.512, "RPBE": 0.506, "PBEsol+SOC": 0.485}, {"member": "1.88 nm, of Ta7N6", "note": "It has moments in r²SCAN, unlike the bulk in these runs. r²SCAN tends to overestimate a metal's moments, so they may be too large or spurious. The methods differ by over half on the largest moment, which is part of their spread. In r²SCAN two starts ended in different states of the spins, and this is the lowest that we found.", "r²SCAN": 0.268, "PBEsol": 0.364, "RPBE": 0.363, "PBEsol+SOC": 0.343}, {"member": "2.16 nm, of Ta8N7", "note": "It has moments in r²SCAN, unlike the bulk in these runs. r²SCAN tends to overestimate a metal's moments, so they may be too large or spurious. The methods differ by over half on the largest moment, which is part of their spread. In r²SCAN two starts ended in different states of the spins, and this is the lowest that we found.", "r²SCAN": 0.24, "PBEsol": 0.324, "RPBE": 0.323, "PBEsol+SOC": 0.301}, {"member": "3.03 nm, of Ta11N10", "note": "It has moments in r²SCAN, unlike the bulk in these runs. r²SCAN tends to overestimate a metal's moments, so they may be too large or spurious. The methods differ by over half on the largest moment, which is part of their spread. In r²SCAN two starts ended in different states of the spins, and this is the lowest that we found.", "r²SCAN": 0.18, "PBEsol": 0.245, "RPBE": 0.24, "PBEsol+SOC": 0.22}, {"member": "5.05 nm, of Ta18N17", "note": "It has moments in r²SCAN, unlike the bulk in these runs. r²SCAN tends to overestimate a metal's moments, so they may be too large or spurious. The methods differ by over half on the largest moment, which is part of their spread. In r²SCAN two starts ended in different states of the spins, and this is the lowest that we found.", "r²SCAN": 0.121, "PBEsol": 0.163, "RPBE": 0.159, "PBEsol+SOC": 0.138}], "agreement": {"margin": 0.001, "all methods": {"on_each_member's_sign": {"agree": 8, "disagree": 0}, "on_each_pair's_order": {"agree": 28, "disagree": 0}}, "PBEsol against r²SCAN": {"on_each_member's_sign": {"agree": 8, "disagree": 0}, "on_each_pair's_order": {"agree": 28, "disagree": 0}, "mean_difference": 0.139, "mean_absolute_difference_as_percent_of_the_mean_size": 31.6, "mean_absolute_difference_in_changes_between_members_as_percent_of_their_mean_size": 25.6}, "RPBE against r²SCAN": {"on_each_member's_sign": {"agree": 8, "disagree": 0}, "on_each_pair's_order": {"agree": 28, "disagree": 0}, "mean_difference": 0.111, "mean_absolute_difference_as_percent_of_the_mean_size": 25.1, "mean_absolute_difference_in_changes_between_members_as_percent_of_their_mean_size": 19.7}, "PBEsol+SOC against r²SCAN": {"on_each_member's_sign": {"agree": 8, "disagree": 0}, "on_each_pair's_order": {"agree": 28, "disagree": 0}, "mean_difference": 0.123, "mean_absolute_difference_as_percent_of_the_mean_size": 27.8, "mean_absolute_difference_in_changes_between_members_as_percent_of_their_mean_size": 29.5}}}, {"quantity": "the excess energy over the bulk and any surplus element, for the nominal surface, as a mean of both faces, in J/m²", "methods_and_checks": ["Plane-wave DFT in VASP, for perfect, free-standing cuts through the crystal, relaxed in r²SCAN in their shortest repeat, and scaled to each other method's lattice. PBEsol+SOC has spin–orbit coupling. Sizes are nominal. The ballistic conductance counts the open channels at 300 K, and isn't a resistivity. It hasn't been checked against measurements."], "members": [{"member": "0.43 nm, of Ta2N", "note": "It has moments in r²SCAN, unlike the bulk in these runs. r²SCAN tends to overestimate a metal's moments, so they may be too large or spurious. The methods differ by over half on the largest moment, which is part of their spread.", "r²SCAN": 3.29, "PBEsol": 3.37, "RPBE": 2.91}, {"member": "0.72 nm, of Ta3N2", "note": "It has moments in r²SCAN, unlike the bulk in these runs. r²SCAN tends to overestimate a metal's moments, so they may be too large or spurious. The methods differ by over half on the largest moment, which is part of their spread. In r²SCAN two starts ended in different states of the spins, and this is the lowest that we found.", "r²SCAN": 3.35, "PBEsol": 3.41, "RPBE": 2.96}, {"member": "1.01 nm, of Ta4N3", "note": "It has moments in r²SCAN, unlike the bulk in these runs. r²SCAN tends to overestimate a metal's moments, so they may be too large or spurious. The methods differ by over half on the largest moment, which is part of their spread. In r²SCAN two starts ended in different states of the spins, and this is the lowest that we found.", "r²SCAN": 3.34, "PBEsol": 3.41, "RPBE": 2.96}, {"member": "1.30 nm, of Ta5N4", "note": "It has moments in r²SCAN, unlike the bulk in these runs. r²SCAN tends to overestimate a metal's moments, so they may be too large or spurious. The methods differ by over half on the largest moment, which is part of their spread. In r²SCAN two starts ended in different states of the spins, and this is the lowest that we found.", "r²SCAN": 3.34, "PBEsol": 3.41, "RPBE": 2.96}, {"member": "1.88 nm, of Ta7N6", "note": "It has moments in r²SCAN, unlike the bulk in these runs. r²SCAN tends to overestimate a metal's moments, so they may be too large or spurious. The methods differ by over half on the largest moment, which is part of their spread. In r²SCAN two starts ended in different states of the spins, and this is the lowest that we found.", "r²SCAN": 3.34, "PBEsol": 3.41, "RPBE": 2.96}, {"member": "2.16 nm, of Ta8N7", "note": "It has moments in r²SCAN, unlike the bulk in these runs. r²SCAN tends to overestimate a metal's moments, so they may be too large or spurious. The methods differ by over half on the largest moment, which is part of their spread. In r²SCAN two starts ended in different states of the spins, and this is the lowest that we found.", "r²SCAN": 3.34, "PBEsol": 3.41, "RPBE": 2.96}, {"member": "3.03 nm, of Ta11N10", "note": "It has moments in r²SCAN, unlike the bulk in these runs. r²SCAN tends to overestimate a metal's moments, so they may be too large or spurious. The methods differ by over half on the largest moment, which is part of their spread. In r²SCAN two starts ended in different states of the spins, and this is the lowest that we found.", "r²SCAN": 3.34, "PBEsol": 3.41, "RPBE": 2.96}, {"member": "5.05 nm, of Ta18N17", "note": "It has moments in r²SCAN, unlike the bulk in these runs. r²SCAN tends to overestimate a metal's moments, so they may be too large or spurious. The methods differ by over half on the largest moment, which is part of their spread. In r²SCAN two starts ended in different states of the spins, and this is the lowest that we found.", "r²SCAN": 3.34, "PBEsol": 3.41, "RPBE": 2.95}], "agreement": {"margin": 0.03, "all methods": {"on_each_member's_sign": {"agree": 8, "disagree": 0}, "on_each_pair's_order": {"agree": 7, "disagree": 0, "too_close_to_tell": 21}}, "PBEsol against r²SCAN": {"on_each_member's_sign": {"agree": 8, "disagree": 0}, "on_each_pair's_order": {"agree": 7, "disagree": 0, "too_close_to_tell": 21}, "mean_difference": 0.07, "mean_absolute_difference_as_percent_of_the_mean_size": 2.1, "mean_absolute_difference_in_changes_between_members_as_percent_of_their_mean_size": null}, "RPBE against r²SCAN": {"on_each_member's_sign": {"agree": 8, "disagree": 0}, "on_each_pair's_order": {"agree": 7, "disagree": 0, "too_close_to_tell": 21}, "mean_difference": -0.382, "mean_absolute_difference_as_percent_of_the_mean_size": 11.5, "mean_absolute_difference_in_changes_between_members_as_percent_of_their_mean_size": null}}}]}